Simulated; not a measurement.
{"title": "Ordered monolayers of R–OH (R = dodecyl) on bare rutile SnO₂(110)", "method": "Plane-wave PAW DFT in VASP 6.6.1, at 0 K with no vibrations. rev-vdW-DF2 relaxed the structures, and r²SCAN+rVV10, optB88-vdW and BEEF-vdW are single points on those. The three vdW-DFs use VASP's recommended PAW datasets at 500 eV, and r²SCAN+rVV10 harder ones at 600 eV. The single points have real-space projectors, a dipole correction and on a metal a finer mesh of k-points than the relaxations. Smearing is Gaussian, of 0.15 eV on a metal and otherwise 0.03, and energies are extrapolated to none. At each density, rigid molecules with extended chains were packed from random starts, the learned potential PET-MAD-S with D3 relaxed and varied the best of those, and DFT relaxed the lowest few. The free molecule is the lowest of up to four conformers, with its chain extended. A second search on the potential began from the lowest arrangements of the heads and their protons that it had found with ethyl tails.", "known_errors": "This kind of calculation missed our marks against measured monolayers, each of which was compared at its measured density, or else at the one with the lowest energy per molecule. For 33 layers the change of work function was off by 0.5 to 0.6 eV (69 to 87%, by the functional), mostly too negative, which is about as poor as guessing one value. Only 8 of those were measured from a clean face, and there rev-vdW-DF2 was off by 0.4 eV (56%). The tilts of 22 were off by 23° (109%), mostly too large. The thicknesses of 13 were off by 18%, and the densities of 18 by 19%, both mostly too small. The energies are unchecked. A second, harder search of 55 random layers found a packing over 0.1 eV lower for 3 of them, by up to 0.3 eV (16%). It moved their changes of work function, which depend strongly on the packing, by about 0.14 eV (12%) on average, and by up to 1.6 eV. Finer k-points moved 16 layers' energies by at most 0.02 eV (0.3% on average). The layer is a perfect crystal with at most three molecules in its cell, on a flat face. So small a cell can space the heads unevenly, which overstates a layer's crowding. A real layer has disordered chains, domains and pinholes, and may rebuild the face, as thiolates do on Cu, Ag and Au by binding adatoms. The search started from the stated form of the head, with acidic protons free to move, so another form may be lower. No barrier to forming the layer, or to its falling apart, was calculated. The energies leave out the entropy that a gas loses on binding, and any solvent, so they don't by themselves say which density forms. ", "face": {"name": "bare rutile SnO₂(110)", "made": "The slab was cut from the bulk crystal, with 4 trilayers, of which the lowest 2 are held. Its back is bare and relaxed. It keeps the lattice constants of r²SCAN+rVV10, and was relaxed again in each layer's own cell.", "caveat": "Binding on this face changes with the number of layers. On the bare slab, split water is bound about 0.1 eV (6%) more weakly than with five or six."}, "molecule": {"formula": "C₁₂H₂₆O", "smiles": "OCCCCCCCCCCCC", "R": "dodecyl"}, "equation": "R–OH → RO* + H*", "notation": "* marks what is on the face, and a negative energy is downhill from the clean face and the gas. The H* is on one of the face's anions. A tilt is from the face's normal, and the thickness runs from the clean face's highest atom to each molecule's highest, both other than H, and is averaged over the cell's molecules. The change of work function is that of the vacuum level over the face, against that under the slab. It leaves out band bending.", "layers": [{"molecules_per_nm²": 4.66, "area_per_molecule_Å²": 21.5, "molecules_in_the_cell": 2, "k_points": "3×3", "energy_of_the_equation_per_molecule_eV": {"rev-vdW-DF2": -2.26, "r²SCAN+rVV10": -2.47, "optB88-vdW": -2.74, "BEEF-vdW": -1.6}, "energy_per_area_in_rev-vdW-DF2_eV_per_nm²": -10.5, "change_of_work_function_eV": {"rev-vdW-DF2": -2.13, "r²SCAN+rVV10": -2.18, "optB88-vdW": -2.13, "BEEF-vdW": -2.08}, "tilt_of_each_tail_degrees": [37, 38], "thickness_Å": 12.7, "gauche_bonds_within_the_cell's_tails": 0, "each_molecule's_bonds_to_the_face_Å": ["O–Sn 2.29", "O–Sn 2.19"], "packings_relaxed_with_the_potential": 471, "DFT's_other_packings_above_it_eV_per_molecule": [0.17, 0.21], "notes_on_the_results": {"doubts": ["Protons moved as it relaxed. In each cell the molecules have given 1 to the face, where by the equation they give 2. The values are of the relaxed structure."]}}, {"molecules_per_nm²": 3.11, "area_per_molecule_Å²": 32.2, "molecules_in_the_cell": 2, "k_points": "2×3", "energy_of_the_equation_per_molecule_eV": {"rev-vdW-DF2": -2.61, "r²SCAN+rVV10": -2.85, "optB88-vdW": -3.09, "BEEF-vdW": -2.03}, "energy_per_area_in_rev-vdW-DF2_eV_per_nm²": -8.1, "change_of_work_function_eV": {"rev-vdW-DF2": -1.19, "r²SCAN+rVV10": -1.22, "optB88-vdW": -1.19, "BEEF-vdW": -1.14}, "tilt_of_each_tail_degrees": [58, 58], "thickness_Å": 8.9, "gauche_bonds_within_the_cell's_tails": 0, "each_molecule's_bonds_to_the_face_Å": ["O–Sn 2.07", "O–Sn 2.05"], "packings_relaxed_with_the_potential": 471, "DFT's_other_packings_above_it_eV_per_molecule": [0.0, 0.04]}, {"molecules_per_nm²": 2.33, "area_per_molecule_Å²": 42.9, "molecules_in_the_cell": 1, "k_points": "3×3", "energy_of_the_equation_per_molecule_eV": {"rev-vdW-DF2": -2.74, "r²SCAN+rVV10": -3.0, "optB88-vdW": -3.2, "BEEF-vdW": -2.22}, "energy_per_area_in_rev-vdW-DF2_eV_per_nm²": -6.4, "change_of_work_function_eV": {"rev-vdW-DF2": -1.24, "r²SCAN+rVV10": -1.27, "optB88-vdW": -1.23, "BEEF-vdW": -1.18}, "tilt_of_each_tail_degrees": [66], "thickness_Å": 6.9, "gauche_bonds_within_the_cell's_tails": 0, "each_molecule's_bonds_to_the_face_Å": ["O–Sn 2.05"], "packings_relaxed_with_the_potential": 219, "DFT's_other_packings_above_it_eV_per_molecule": [0.06, 0.07]}], "between_the_densities": {"molecules_per_nm²_with_the_lowest_energy_per_molecule": {"rev-vdW-DF2": 2.33, "r²SCAN+rVV10": 2.33, "optB88-vdW": 2.33, "BEEF-vdW": 2.33}, "one_density_is_within_0.05_eV_of_the_lowest_in_every_method": true, "energy_of_each_added_molecule_eV": {"from 2.33 to 3.11 per nm²": {"rev-vdW-DF2": -2.2, "r²SCAN+rVV10": -2.4, "optB88-vdW": -2.7, "BEEF-vdW": -1.5}, "from 3.11 to 4.66 per nm²": {"rev-vdW-DF2": -1.6, "r²SCAN+rVV10": -1.7, "optB88-vdW": -2.0, "BEEF-vdW": -0.8}}, "note": "An added molecule's energy is a small difference between two layers, which magnifies their errors several times."}, "structure_of_one_layer": {"molecules_per_nm²": 4.66, "cell_Å": [[5.242, 3.666, 0.0], [-3.845, 5.499, 0.0], [0.0, 0.0, 48.0]], "atoms_Å": ["O 0.70 4.58 1.00 held", "Sn 2.62 1.83 2.57 held", "Sn 2.01 5.50 2.16 held", "O 3.22 3.77 2.29 held", "O 0.80 7.23 2.29 held", "O 0.70 4.58 3.62 held", "O 2.62 1.83 4.56 held", "Sn 0.70 4.58 5.63 held", "Sn 1.31 0.92 5.90 held", "O 1.25 6.58 5.74 held", "O 2.76 4.42 5.75 held", "O 2.62 1.83 7.17 held", "O 0.71 4.55 7.78", "Sn 2.64 1.80 9.23", "Sn 2.02 5.48 9.09", "O 3.19 3.80 9.23", "O 0.85 7.17 9.11", "O 0.68 4.64 10.46", "O -1.08 7.17 11.25", "Sn 0.71 4.54 12.54", "Sn 1.39 0.90 12.61", "O 1.32 6.49 12.88", "O 2.75 4.37 12.51", "O 2.54 1.93 13.90", "O 3.32 6.41 1.00 held", "Sn 5.24 3.67 2.57 held", "Sn -0.61 3.67 2.16 held", "O 0.59 1.94 2.29 held", "O -1.82 5.39 2.29 held", "O 3.32 6.41 3.62 held", "O 5.24 3.67 4.56 held", "Sn 3.32 6.42 5.63 held", "Sn 3.93 2.75 5.90 held", "O -1.37 4.74 5.74 held", "O 0.14 2.59 5.75 held", "O 5.24 3.67 7.17 held", "O 3.35 6.38 7.78", "Sn 5.25 3.64 9.26", "Sn -0.61 3.64 9.13", "O 0.58 1.96 9.25", "O -1.79 5.32 9.14", "O 3.28 6.43 10.47", "O 1.45 9.05 11.33", "Sn 3.38 6.32 12.56", "Sn 3.94 2.68 12.67", "O -1.36 4.65 12.68", "O 0.18 2.56 12.36", "O 5.26 3.71 13.97", "O 0.38 4.26 14.79", "C -0.07 5.38 15.65", "C -1.34 5.11 16.45", "C -1.07 4.29 17.71", "C -2.30 4.04 18.58", "C -1.98 3.18 19.80", "C -3.20 2.78 20.63", "C -2.85 1.90 21.82", "C -4.07 1.45 22.62", "C -3.71 0.59 23.83", "C -4.93 0.15 24.65", "C -4.56 -0.71 25.87", "C -5.78 -1.13 26.69", "H -0.22 6.24 15.00", "H 0.75 5.58 16.35", "H -2.11 4.65 15.80", "H -1.74 6.10 16.72", "H -0.31 4.82 18.31", "H -0.62 3.32 17.44", "H -2.73 5.01 18.91", "H -3.10 3.55 17.99", "H -1.25 3.72 20.45", "H -1.45 2.26 19.47", "H -3.92 2.25 19.97", "H -3.72 3.69 20.98", "H -2.29 1.00 21.47", "H -2.15 2.44 22.49", "H -4.63 2.34 22.96", "H -4.76 0.89 21.96", "H -3.02 1.15 24.49", "H -3.15 -0.31 23.49", "H -5.62 -0.42 24.00", "H -5.49 1.04 24.99", "H -4.01 -1.60 25.53", "H -3.86 -0.14 26.51", "H -6.33 -0.25 27.07", "H -5.50 -1.75 27.55", "H -6.49 -1.71 26.07", "O -5.06 7.73 14.61", "C -5.96 7.24 15.62", "C -5.33 6.27 16.63", "C -6.44 5.77 17.57", "C -6.01 4.79 18.67", "C -7.21 4.35 19.52", "C -6.86 3.46 20.71", "C -8.09 3.05 21.52", "C -7.77 2.18 22.74", "C -9.01 1.77 23.53", "C -8.70 0.92 24.77", "C -9.96 0.49 25.52", "C -9.67 -0.32 26.79", "H -6.77 6.69 15.12", "H -6.39 8.10 16.16", "H -4.52 6.75 17.21", "H -4.89 5.40 16.11", "H -7.22 5.28 16.95", "H -6.93 6.64 18.05", "H -5.52 3.91 18.22", "H -5.25 5.27 19.32", "H -7.94 3.83 18.87", "H -7.73 5.25 19.89", "H -6.15 3.98 21.37", "H -6.33 2.55 20.36", "H -8.63 3.95 21.85", "H -8.80 2.50 20.86", "H -7.22 1.28 22.42", "H -7.08 2.74 23.41", "H -9.69 1.20 22.87", "H -9.57 2.67 23.84", "H -8.05 1.50 25.46", "H -8.12 0.03 24.48", "H -10.56 1.38 25.79", "H -10.60 -0.11 24.84", "H -9.09 -1.23 26.56", "H -10.60 -0.64 27.29", "H -9.09 0.27 27.51", "H -0.25 3.45 14.86", "H 4.79 4.56 14.33"]}, "run_times": ["rev-vdW-DF2 relaxation of a molecule in VASP, with the learned potential PET-MAD-S choosing the steps, 2 runs (39 atoms): 307 to 348 s each on 32 vCPUs (AMD EPYC).", "single points of a molecule in VASP, in rev-vdW-DF2, optB88-vdW, BEEF-vdW (39 atoms): 486 s on 32 vCPUs (AMD EPYC).", "single points of a molecule in VASP, in r²SCAN+rVV10 (39 atoms): 448 s on 32 vCPUs (AMD EPYC).", "search over packings with the learned potential PET-MAD-S and D3, 12 runs (66 to 150 atoms): 513 to 1,695 s each on 32 vCPUs (AMD EPYC, Intel Xeon).", "rev-vdW-DF2 relaxation in VASP, with the learned potential PET-MAD-S choosing the steps, 12 runs (72 to 150 atoms): 518 to 3,372 s each on 32 vCPUs (AMD EPYC, Intel Xeon).", "rev-vdW-DF2 relaxation in VASP, with the learned potential PET-MAD-S choosing the steps, 4 runs (48 atoms): 739 to 953 s each on 16 vCPUs (AMD EPYC, Intel Xeon).", "single points in VASP, in rev-vdW-DF2, optB88-vdW, BEEF-vdW, 4 runs (72 to 150 atoms): 1,223 to 2,350 s each on 32 vCPUs (AMD EPYC, Intel Xeon).", "single points in VASP, in r²SCAN+rVV10, 6 runs (48 to 150 atoms): 900 to 3,026 s each on 32 vCPUs (AMD EPYC).", "single points in VASP, in rev-vdW-DF2, with spin, 3 runs (87 to 150 atoms): 727 to 2,245 s each on 32 vCPUs (AMD EPYC).", "single points in VASP, in rev-vdW-DF2, optB88-vdW, BEEF-vdW, 2 runs (48 atoms): 1,268 to 2,372 s each on 16 vCPUs (AMD EPYC, Intel Xeon).", "search over packings with the learned potential PET-MAD-S and D3, 6 runs (57 to 87 atoms): 316 to 807 s each on 16 vCPUs (AMD EPYC, Intel Xeon)."]}